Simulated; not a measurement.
{"series": "Core-level shifts of the host's atoms around a guest on a site of Zr next to Ge on a site of Zr in monoclinic ZrO₂", "what_changes": "the guest and the charge, and with them at times the shape or the kind of site", "about": "These values are gathered from the members' own records, and the series may have further members that aren't given here. A pair of members is compared in the methods that have both. The methods disagree on it if two put it in opposite orders, each by more than any stated margin, and it's otherwise too close to tell if one is within that margin. Signs are counted likewise. A percentage is null where the mean size is within the margin. Agreement between methods doesn't show that they're right.", "quantities": [{"quantity": "the O 1s shift of any O that is bonded to H, or else of the defect's own O, or else of the one whose bonds it changes most, or if our count of bonds finds none, of the one within 5.5 Å that has the largest initial-state shift, against its own site in the perfect crystal (or, if it's on none, the mean of the sites), in eV", "methods_and_checks": ["Each is a ΔSCF shift in VASP, with a whole core hole, on r²SCAN's structure in a cell of 144 sites, and is positive for a higher binding energy. A small v is a vacancy. This method missed its lab check: r²SCAN's shifts of hosts' atoms were a mean 56% off those measured for the same bonds at surfaces, at interfaces and in films, mostly too large at charged defects and too small at neutral ones, and its shifts of guests were 89% off. That of Si–H in silicon had the wrong sign, and no metal's line was checked."], "members": [{"member": "Al_Zr–Ge_Zr(-1)", "note": "The O is on or near a site of its own, 1.9 Å from the nearest part of the defect, and has 1 Al at 1.92 Å and 2 Zr at 2.13 to 2.17 Å.", "r²SCAN": -0.72, "HSE06": -0.8, "PBEsol": -0.7}, {"member": "Al_Zr–Ge_Zr(-3)", "note": "The O is on or near a site of its own, 1.9 Å from the nearest part of the defect, and has 1 Al at 1.90 Å, 1 Ge at 2.01 Å and 1 Zr at 2.09 Å.", "r²SCAN": -0.75, "HSE06": -0.84, "PBEsol": -0.75}, {"member": "Ca_Zr–Ge_Zr(-2)", "note": "The O is on or near a site of its own, 1.8 Å from the nearest part of the defect, and has 1 Ge at 1.82 Å, 1 Zr at 2.10 Å and 1 Ca at 2.34 Å.", "r²SCAN": -0.53, "HSE06": -0.57, "PBEsol": -0.54}, {"member": "Ga_Zr–Ge_Zr(-1)", "note": "The O is on or near a site of its own, 1.9 Å from the nearest part of the defect, and has 1 Ge at 1.88 Å and 2 Zr at 2.20 to 2.22 Å.", "r²SCAN": -0.26, "HSE06": -0.31, "PBEsol": -0.27}, {"member": "Ga_Zr–Ge_Zr(-3)", "note": "The O is on or near a site of its own, 1.9 Å from the nearest part of the defect, and has 1 Ga at 1.93 Å and 2 Zr at 2.13 to 2.16 Å.", "r²SCAN": -1.09, "HSE06": -1.18, "PBEsol": -1.02}, {"member": "Ge_Zr–Ge_Zr(-2)", "note": "The O is on or near a site of its own, 1.9 Å from the nearest part of the defect, and has 1 Ge at 1.86 Å and 2 Zr at 2.20 to 2.24 Å.", "r²SCAN": -0.54, "HSE06": -0.6, "PBEsol": -0.51}, {"member": "Ge_Zr–Ge_Zr(0)", "note": "The O is on or near a site of its own, 1.9 Å from the nearest part of the defect, and has 1 Ge at 1.88 Å and 2 Zr at 2.20 to 2.22 Å.", "r²SCAN": -0.08, "HSE06": -0.12, "PBEsol": -0.09}], "agreement": {"margin": 0.1, "all methods": {"on_each_member's_sign": {"agree": 6, "disagree": 0, "too_close_to_tell": 1}, "on_each_pair's_order": {"agree": 19, "disagree": 0, "too_close_to_tell": 2}}, "HSE06 against r²SCAN": {"on_each_member's_sign": {"agree": 6, "disagree": 0, "too_close_to_tell": 1}, "on_each_pair's_order": {"agree": 19, "disagree": 0, "too_close_to_tell": 2}, "mean_difference": -0.0643, "mean_absolute_difference_as_percent_of_the_mean_size": 11.3, "mean_absolute_difference_in_changes_between_members_as_percent_of_their_mean_size": 6.7}, "PBEsol against r²SCAN": {"on_each_member's_sign": {"agree": 6, "disagree": 0, "too_close_to_tell": 1}, "on_each_pair's_order": {"agree": 19, "disagree": 0, "too_close_to_tell": 2}, "mean_difference": 0.0129, "mean_absolute_difference_as_percent_of_the_mean_size": 3.8, "mean_absolute_difference_in_changes_between_members_as_percent_of_their_mean_size": 8.3}}}]}